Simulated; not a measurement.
{"series": "Adsorption of H on metals with adsorbed O, beyond DFT", "what_changes": "the metal, with its usual cover of O", "about": "These values are gathered from the members' own records, and the series may have further members that aren't given here. A pair of members is compared in the methods that have both. The methods disagree on it if two put it in opposite orders, each by more than any stated margin, and it's otherwise too close to tell if one is within that margin. Signs are counted likewise. A percentage is null where the mean size is within the margin. Agreement between methods doesn't show that they're right.", "quantities": [{"quantity": "adsorption energy, in eV", "methods_and_checks": ["Plane-wave PAW DFT, with one adsorbate in a periodic slab's cell. A learned potential proposed the poses, r²SCAN+rVV10 relaxed the best, and the other functionals took its lowest structure, which they relaxed again on metals and left as it was elsewhere, so another form may be lower in them. Each value is for the lowest structure found in which the adsorbate stays whole, counted from the clean slab and the free adsorbate, and is negative for binding. A member that reacted in every start, or in effect in its lowest structure, is missing. Reactions weren't searched for and no barrier was calculated, so a member with no remark on a lower product may be only metastable too. Members can also differ in their cell, as each one's coverage shows, and unlike surfaces in their slab's thickness and in how fully they're ended. The methods beyond DFT are single points on r²SCAN+rVV10's structures. The RPA takes the whole slab and PBEsol's orbitals, and rSE adds renormalised single excitations. A CCSD(T)-corrected value is RPA+rSE's on the slab, or failing that r²SCAN+rVV10's, plus CCSD(T)'s difference from it on a capped cluster."], "members": [{"member": "Mo(110), with half a layer of O in threefold hollows (2×1)", "note": "0.9 per nm²; H bonded to the surface's Mo at 1.87 Å; in r²SCAN+rVV10 its class is unchecked against measurements; in RPA its class is unchecked against measurements", "RPA": -2.69, "r²SCAN+rVV10": -2.8, "rev-vdW-DF2": -2.82, "vdW-DF2": -2.6, "RPBE": -2.55}, {"member": "Ru(0001), with a quarter layer of O in hcp hollows (2×2)", "note": "1.0 per nm²; H bonded to the surface's Ru at 1.87 Å; in r²SCAN+rVV10 its class is unchecked against measurements; in RPA its class is unchecked against measurements", "RPA": -2.62, "r²SCAN+rVV10": -2.76, "rev-vdW-DF2": -2.78, "vdW-DF2": -2.5, "RPBE": -2.5}, {"member": "W(110), with half a layer of O in threefold hollows (2×1)", "note": "0.9 per nm²; H bonded to the surface's W at 1.86 Å; in r²SCAN+rVV10 its class is unchecked against measurements; in RPA its class is unchecked against measurements", "RPA": -2.76, "r²SCAN+rVV10": -2.88, "rev-vdW-DF2": -2.88, "vdW-DF2": -2.64, "RPBE": -2.63}], "agreement": {"margin": 0.05, "all methods": {"on_each_member's_sign": {"agree": 3, "disagree": 0}, "on_each_pair's_order": {"agree": 1, "disagree": 0, "too_close_to_tell": 2}}, "r²SCAN+rVV10 against RPA": {"on_each_member's_sign": {"agree": 3, "disagree": 0}, "on_each_pair's_order": {"agree": 2, "disagree": 0, "too_close_to_tell": 1}, "mean_difference": -0.123, "mean_absolute_difference_as_percent_of_the_mean_size": 4.6, "mean_absolute_difference_in_changes_between_members_as_percent_of_their_mean_size": 21.4}, "rev-vdW-DF2 against RPA": {"on_each_member's_sign": {"agree": 3, "disagree": 0}, "on_each_pair's_order": {"agree": 2, "disagree": 0, "too_close_to_tell": 1}, "mean_difference": -0.137, "mean_absolute_difference_as_percent_of_the_mean_size": 5.1, "mean_absolute_difference_in_changes_between_members_as_percent_of_their_mean_size": 28.6}, "vdW-DF2 against RPA": {"on_each_member's_sign": {"agree": 3, "disagree": 0}, "on_each_pair's_order": {"agree": 2, "disagree": 0, "too_close_to_tell": 1}, "mean_difference": 0.11, "mean_absolute_difference_as_percent_of_the_mean_size": 4.1, "mean_absolute_difference_in_changes_between_members_as_percent_of_their_mean_size": 21.4}, "RPBE against RPA": {"on_each_member's_sign": {"agree": 3, "disagree": 0}, "on_each_pair's_order": {"agree": 2, "disagree": 0, "too_close_to_tell": 1}, "mean_difference": 0.13, "mean_absolute_difference_as_percent_of_the_mean_size": 4.8, "mean_absolute_difference_in_changes_between_members_as_percent_of_their_mean_size": 14.3}}}]}